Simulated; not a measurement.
{"reaction": "InF3 + AlI3 → InF2I + AlFI2", "what": "Exchange of ligands in the gas: F on In changes places with I on the Al of AlI3.", "about": "One reaction of two uncharged molecules in the gas. The first is a precursor for atomic layer or chemical vapour deposition, a fragment of one or the product of its earlier exchanges, and the other a co-reactant, etchant, by-product or radical that it may meet. Such reactions run where doses overlap, and are only analogues of those on a surface. The reaction was listed by rule, so the same pair may react faster in another way, and its molecules may never have been made. Each is taken as a monomer, though some, such as BH3 and many of Al's, dimerise. Formulas show which atoms are joined, and no multiple bonds.", "method": {"program": "PySCF 2.15.1, in Gaussian basis sets with density fitting. Elements beyond Kr have scalar-relativistic core potentials, and lighter ones no relativity.", "search": "The learned potential OrbMol-v2 searched each molecule's shapes, conformers and spins. It sought the path from random guesses with the bonds half made, and by drawing the free molecules together, and followed each saddle down on both sides. Isomers of one complex are taken to interconvert freely.", "structures": "The lowest few forms of each molecule and the lowest path's saddles were relaxed in ωB97X-D3(BJ), in def2-TZVP with def2-SVP on C and H. So were that path's intermediates, and the reactants' complex and the deepest one where the potential binds them by over 34 kJ/mol, in one whole spin. That functional also gave the harmonic vibrations (by finite differences), the dipoles, the Mayer bond orders and the Hirshfeld charges, whose free atoms are spherical, spin-restricted Hartree–Fock ones.", "energies": "Single points on those structures in def2-TZVPD, with no counterpoise correction. ωB97M-V is the main method, and each molecule has the spin that is lowest in it. Open shells are unrestricted, and so is a singlet saddle, pair's complex or molecule with a partly filled d shell, where ωB97X-D3(BJ) finds that lower. Those states were tested for stability only in that functional, from which the others start. The d⁰ molecules of Cr, Ru and Os were tested too, unless a doubt says otherwise, but are taken as open shells only where all four functionals prefer that by 8 kJ/mol or more, since exact exchange favours it. Other singlet molecules are restricted and untested. r²SCAN has no exact exchange, and usually puts barriers too low. Spin–orbit coupling is left out, but for the levels of free O, OH and halogen atoms, which are from separate first-order PBE0 runs in our DFT code.", "CCSD(T)": "On restricted Hartree–Fock orbitals with a frozen core, in def2-TZVPP, plus MP2's change on going to def2-QZVPP. It isn't extrapolated to a complete basis. Transition metals' outer s and p shells, and the d shells of Ga to Br and In to I, are correlated in these valence bases with no counterpoise correction, which overbinds their saddles and complexes (by up to 26 kJ/mol, or 39%, in a few tests in MP2).", "thermal_terms": "Ideal gases at 1 bar, of rigid rotors with unscaled harmonic vibrations, each in one conformer. The entropy of modes under about 100 cm⁻¹ is damped by Grimme's formula. All the methods share these terms.", "rates": "Transition-state theory from the free reactants over each saddle, with Eckart's tunnelling. That is in series with their meeting, as hard spheres 5 Å across, and with the products' parting, by detailed balance with such a meeting (or for a single product, with its falling apart at kT/h). They're forward rates, in the limit of high pressure, with any complex in a steady state. An error of 10 kJ/mol changes one eightfold at 300 °C. The shared entropies' error can be tenfold too, and isn't in the spread."}, "known_errors": ["Against measurements on small molecules, ωB97M-V missed three of our five marks. Its reaction enthalpies are off by 7 kJ/mol on average (8%) in 27 cases with no transition metal, which passed, and by 20 (24%) in 14 with one, which missed. Its 16 rates of abstraction are off threefold on average, which passed. Its 12 other rates are off twentyfold, and their changes between like cases by 106%, which missed. The worst are its only two of transition metals: Ti(NMe2)4 with NH3 is ten million times too slow, for no known reason, and Fe(CO)4 with H2, which changes spin, 20,000 times too fast. Its 20 activation energies are off by 7 kJ/mol (42%), which missed. In that order CCSD(T), which lacks that Ti case, is off by 6%, 16%, elevenfold, eightfold and 21%. Four more cases have no calculated rate. Nearly all the rates are of silanes and germanes, and none is of Mo, W, Ru, Rh or Ir, nor of an exchange between centres, a silylation, an addition to an oxo or a transfer of O.", "In 47 random cases with a rate, most of them small, a separate search from other random starts gave one over ten times higher in 1 (2%), by 300,000 times, and over ten times lower in 2.", "DFT refines only the potential's lowest saddle for a stage, unless that fails. "], "molecules": {"InF3": {"spin": "singlet", "reacting_bonds": ["In–F 1.92 Å, order 0.91"], "charges_e": ["In +0.99"], "dipole_D": 0.01, "symmetry_number": 6}, "AlI3": {"spin": "singlet", "reacting_bonds": ["Al–I 2.43 Å, order 1.29"], "charges_e": ["Al +0.35"], "dipole_D": 0.01, "symmetry_number": 6}, "InF2I": {"spin": "singlet", "reacting_bonds": ["In–I 2.56 Å, order 1.17"], "charges_e": ["In +0.76"], "dipole_D": 2.65, "symmetry_number": 2}, "AlFI2": {"spin": "singlet", "reacting_bonds": ["Al–F 1.64 Å, order 1.14"], "charges_e": ["Al +0.50"], "dipole_D": 0.93, "symmetry_number": 2}}, "reaction_enthalpy_at_298_K_kJ_mol": {"ωB97M-V": -129.5, "PW6B95-D3(BJ)": -129.0, "PBE0-D3(BJ)": -124.6, "r²SCAN-D4": -129.6, "CCSD(T)": -131.1, "range": "6.5 kJ/mol, 5% of their mean size", "signs": "agree"}, "of_which_zero_point_kJ_mol": 1.2, "reaction_entropy_at_298_K_J_mol_K": 18.3, "ωB97M-V_reaction_free_energy_at_1_bar_kJ_mol": {"100 °C": -136.5, "200 °C": -138.6, "300 °C": -140.7, "400 °C": -142.8}, "paths": [{"whole_spin": "singlet", "tries": 64, "path": "The lowest found. A lower one may exist.", "stages": [{"no_barrier": "On the potential the free reactants can fall together into the products' complex with no barrier. ωB97X-D3(BJ) single points at 27 places on that approach, from +0 to -289 kJ/mol over those molecules in their lowest spins, show none over 4 kJ/mol, though one between two of them wouldn't show, and that functional and basis tend to bind more than ωB97M-V does."}], "lowest_complexes_found": [{"what": "the products' complex", "enthalpy_over_the_free_reactants_at_298_K_kJ_mol": {"ωB97M-V": -349.5, "PW6B95-D3(BJ)": -349.7, "PBE0-D3(BJ)": -342.5, "r²SCAN-D4": -350.0, "range": "7.5 kJ/mol, 2% of their mean size", "signs": "agree"}, "entropy_at_298_K_J_mol_K": -158.1, "parting": ["In–F 4.22 Å, order 0.00", "Al–I 5.05 Å, order 0.00"], "forming": ["In–I 2.57 Å, order 1.16", "Al–F 1.65 Å, order 1.14"], "other_bonds_between_the_two": ["In–I 2.71 Å, order 0.69", "F–Al 1.74 Å, order 0.77"], "charge_on_the_first_reactants_atoms_e": -0.28}]}], "rates": {"no_saddle": "The methods enter only by the reaction's free energy, so their agreement says nothing of the rate's error.", "°C": [100, 200, 300, 400], "log10_rate_constant_cm3_per_molecule_and_s": {"hard spheres": [-9.7, -9.6, -9.6, -9.6]}, "ωB97M-V_log10_chance_per_collision": [0.0, 0.0, 0.0, 0.0], "ωB97M-V_limited_at_300_°C_by": "the reactants' meeting, so this is only a ceiling, and the need to line up can make the real rate far lower"}, "doubts": ["Some of these results are doubtful; see the notes after them."], "notes_on_the_results": {"doubts": ["At 100 °C and 1 bar a complex's free energy in ωB97M-V is 153 kJ/mol under both the free reactants' and the products'. So once collisions have cooled it the pair can be held there, and the products may come far more slowly than this rate, which counts only free reactants."]}, "run_times": ["search over shapes, conformers and spins, with the learned potential OrbMol-v2, 4 runs (4 atoms): 13 to 21 s each on 4 vCPUs (AMD EPYC).", "ωB97X-D3(BJ) relaxations and vibrations, and single points in four functionals, in PySCF (4 atoms): 51 s on 4 vCPUs (AMD EPYC).", "ωB97X-D3(BJ) relaxations and vibrations, and single points in four functionals, in PySCF, 3 runs (4 atoms): 71 to 127 s each on 8 vCPUs (AMD EPYC).", "search for a reaction's path, with the learned potential OrbMol-v2 (8 atoms): 133 s on 16 vCPUs (AMD EPYC).", "ωB97X-D3(BJ) single points along a path, in PySCF (8 atoms): 599 s on 16 vCPUs (AMD EPYC).", "ωB97X-D3(BJ) relaxation of a complex, its vibrations, and single points in four functionals, in PySCF (8 atoms): 866 s on 16 vCPUs (AMD EPYC).", "CCSD(T) in a triple-zeta basis, and MP2 in that and a quadruple-zeta one, in PySCF (4 atoms): 72 s on 4 vCPUs (AMD EPYC).", "CCSD(T) in a triple-zeta basis, and MP2 in that and a quadruple-zeta one, in PySCF, 3 runs (4 atoms): 113 to 289 s each on 8 vCPUs (AMD EPYC)."]}